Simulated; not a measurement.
{"property": "local vibrational modes of a defect", "host": "α-Al₂O₃", "formula": "Al2O3", "defect": "a vacancy of O paired with an interstitial H", "symbol": "v_O–H_i", "charge": "+1", "space_group_of_the_host": "R-3c", "series": ["Local modes of an interstitial H paired with another defect, in α-Al₂O₃", "Local modes of v_O–H_i in α-Al₂O₃, by charge", "Local modes of v_O–H_i(+1) across hosts"], "method": "Every value is calculated by DFT, and not measured, in the plane-wave PAW program VASP 6.6.1, and is in the meta-GGA r²SCAN unless it's under another method's name. The cell has 80 sites, on the lattice of r²SCAN in our DFT code, with one mean-value k-point, a cutoff of 500 eV and the PAW files Al, H_GW and O_GW_new. Its charge has a uniform background, and its forces no correction for that. Each run began with a rough one in PBEsol, from neutral atoms, whose mismatch in charge can set off a BRMIX warning there. The form and spin that it starts from were the lowest at this charge in HSE06, in a search of many sites, shapes and spins in our DFT code, on an earlier build, in which this charge is stable for some Fermi levels. That leaves out states whose carrier spreads into the host's bands. Such a search misses a lower form in about 4% of cases. r²SCAN relaxed that start, and moved the light atom (H#1) by ±0.02 Å along three axes. The other force constants began as the perfect supercell's in r²SCAN, with guessed springs for new bonds. Those that a local mode needs were then calculated, by further moves along it, until at least 95% of it lay along calculated moves. That analysis is by our own code. To compare methods, the screened hybrid HSE06 and the GGAs PBEsol and RPBE were each set to relax the defect in that cell, and to move it there along the highest of those modes, up to three (only the highest of a degenerate set), allowing for a small change in their shape. All keep that one lattice. Each method's own would change its values. There is no dispersion term, spin–orbit coupling, temperature or zero-point expansion of the lattice.", "lab_check": "For modes of H, r²SCAN passed a check against 43 measured lines, mostly stretches, in Si, Ge, III–V and II–VI compounds and oxides. Taking the anharmonic fundamental where one is given, it was 3.3% off on average and 12% at worst, and its changes between defects in one host were 15% off, with the right sign in all 61 that were over 3%. Ten of those stretches have only a harmonic value, which was 5% too high on average. With the same anharmonic shifts, HSE06 was about 4% off (mostly too high), PBEsol 6% (mostly too low) and RPBE 3%. Over both H and heavier atoms, 45 isotope shifts were 4.6% off. Most of the measured lines were read in abstracts, reviews and tables, and no mode in a gap of the host's bands was among them.", "known_error": "In 95 defects in oxides, nitrides and other crystals with wide gaps, a cell of about twice this size changed local modes by 0.5% on average and 2.6% at most, but for one that relaxed otherwise. A 2×2×2 k-mesh changed those of about 120 defects by 0.2% on average and 3% at most. Harder PAW files at 950 eV changed 115 defects' modes by 0.5% on average and 7% at most. Moving every atom changed three defects' by at most 0.2%. A mode near a band's edge can count as local in one cell and not in another, and one can be missed if it's weakly localised, above all in a gap, or if it lies mostly on a displaced neighbour. Under 1,000 cm⁻¹ HSE06's values, which come from its forces, are now and then rough. ", "definitions": "A local mode here lies outside the perfect crystal's phonon bands (over 1% above their top, or in a gap and 2.5% clear of them), and has at least 30% of its kinetic energy on the light atoms and their neighbours. The defect's other atoms may have modes of their own, which are given apart, and only where they were calculated and lie over 2% above the bands. The point group is that of the atoms within about 3 Å of the defect, to 0.05 Å. Modes that it makes degenerate are given as one, at their mean, since the cell's shape and its k-points can split them, and can lower the point group too. Wavenumbers are harmonic unless they're called anharmonic, and are for each element's commonest isotope. Whether a mode shows in infrared absorption or Raman scattering isn't calculated. A light atom's force constants and own wavenumbers are with every other atom held, along its three principal axes, and aren't lines of a spectrum. Its quartiles are those of the wavenumbers among which its kinetic energy along that axis is shared once all atoms move. Inside the host's bands these are rough, since they rest mostly on the perfect crystal's force constants, and are no sharp lines. A small v is a vacancy.", "notes": ["In the search the H simply filled the vacancy's site, so this is substitutional H."], "structure_in_r²SCAN": {"shape": "One H lies on a 4-fold site of O, with 4 Al at 1.91 to 2.17 Å.", "point_group": "C2", "atoms_Å": {"H#1": "0.000 0.000 0.000", "Al#2": "-0.858 1.440 -0.909", "Al#3": "-0.858 -1.441 0.909", "Al#4": "1.658 -0.009 1.392", "Al#5": "1.658 0.008 -1.391"}, "largest_force_left_eV/Å": 0.003}, "electrons_in_r²SCAN": {"net_spin_μB": 0, "least_gap_within_one_spin_at_the_k_point_eV": 7.48, "energies_of_other_net_spins_above_it_unrelaxed_eV": {"2 μB": 7.11}}, "top_of_the_host's_phonon_bands_in_r²SCAN": "877 cm⁻¹, from the force constants of a perfect cell of 190 sites. Those lack the long-range field of the longest longitudinal optical waves, which may lie higher, or in a gap. Without that field a gap among the optical bands can also close, and a mode in it then isn't listed.", "local_modes": [{"r²SCAN_wavenumber_cm⁻¹": 1262, "degeneracy": 1, "lies": "44% above the host's phonon bands", "shares_of_its_kinetic_energy": {"H#1": 0.95}, "moves_for_a_longest_of_1": {"H#1": "0.00 0.75 -0.66"}, "changes_of_bonds_with_those_moves": {"H#1–Al#2": -0.88, "H#1–Al#3": 0.88, "H#1–Al#5": -0.42, "H#1–Al#4": 0.42}, "direction_of_H#1's_move": "49° from the c axis", "isotopes_in_r²SCAN": [{"change": "D in place of H at H#1", "wavenumber_cm⁻¹": 927, "shift_cm⁻¹": -335.2, "ratio_of_H's_to_D's": 1.361}], "by_method_cm⁻¹": {"r²SCAN": 1262, "HSE06": 1264, "PBEsol": 1259, "RPBE": 1284}, "methods'_range_as_%_of_their_mean": 2.0}, {"r²SCAN_wavenumber_cm⁻¹": 1136, "degeneracy": 1, "lies": "30% above the host's phonon bands", "shares_of_its_kinetic_energy": {"H#1": 0.93}, "moves_for_a_longest_of_1": {"H#1": "-1.00 0.00 -0.01"}, "changes_of_bonds_with_those_moves": {"H#1–Al#2": -0.45, "H#1–Al#3": -0.45, "H#1–Al#5": 0.75, "H#1–Al#4": 0.76}, "direction_of_H#1's_move": "90° from the c axis", "isotopes_in_r²SCAN": [{"change": "D in place of H at H#1", "no_value": "It then mixes with other modes, or no longer counts as local."}], "by_method_cm⁻¹": {"r²SCAN": 1136, "HSE06": 1136, "PBEsol": 1111, "RPBE": 1138}, "methods'_range_as_%_of_their_mean": 2.3}, {"r²SCAN_wavenumber_cm⁻¹": 980, "degeneracy": 1, "lies": "12% above the host's phonon bands", "shares_of_its_kinetic_energy": {"H#1": 0.92}, "moves_for_a_longest_of_1": {"H#1": "-0.01 0.66 0.75"}, "changes_of_bonds_with_those_moves": {"H#1–Al#2": -0.15, "H#1–Al#3": 0.14, "H#1–Al#5": 0.48, "H#1–Al#4": -0.47}, "direction_of_H#1's_move": "42° from the c axis", "isotopes_in_r²SCAN": [{"change": "D in place of H at H#1", "no_value": "It then mixes with other modes, or no longer counts as local."}], "by_method_cm⁻¹": {"r²SCAN": 980, "HSE06": 964, "PBEsol": 912, "RPBE": 950}, "methods'_range_as_%_of_their_mean": 7.2}], "light_atoms_in_r²SCAN": [{"atom": "H#1", "neighbours_Å": {"Al#2": 1.907, "Al#3": 1.908, "Al#5": 2.165, "Al#4": 2.165}, "principal_axes": [{"axis": "0.00 -0.76 0.65", "force_constant_eV/Å²": 5.67, "own_wavenumber_cm⁻¹": 1237, "quartiles_cm⁻¹": [1260, 1260, 1260]}, {"axis": "1.00 0.00 0.00", "force_constant_eV/Å²": 4.54, "own_wavenumber_cm⁻¹": 1107, "quartiles_cm⁻¹": [1140, 1140, 1140]}, {"axis": "-0.01 0.65 0.76", "force_constant_eV/Å²": 3.4, "own_wavenumber_cm⁻¹": 957, "quartiles_cm⁻¹": [980, 980, 980]}], "harmonic_zero_point_energy_saved_by_D_meV": 59}], "bonds_by_method_Å": {"mean from H#1 to Al#2 and Al#3": {"r²SCAN": 1.907, "HSE06": 1.911, "PBEsol": 1.907, "RPBE": 1.894}}, "host_crystal": {"primitive_cell_Å": ["-4.7596 0.0000 0.0000", "2.3798 -4.1219 0.0000", "-2.3798 1.3740 4.3321"], "supercell_matrices": {"80 sites": [[-2, -2, 0], [-2, 0, 0], [0, 0, -2]]}}, "run_times": ["r²SCAN relaxation, force constants and local modes, in VASP, in the small cell (80 atoms): 845 s on 16 vCPUs (AMD EPYC).", "HSE06 relaxation and displacements, in VASP, in the small cell (80 atoms): 1,219 s on 16 vCPUs (AMD EPYC).", "PBEsol relaxation and displacements, in VASP, in the small cell (80 atoms): 242 s on 16 vCPUs (AMD EPYC).", "RPBE relaxation and displacements, in VASP, in the small cell (80 atoms): 348 s on 16 vCPUs (AMD EPYC).", "r²SCAN single point at another spin, in VASP, in the small cell (80 atoms): 98 s on 16 vCPUs (AMD EPYC)."]}